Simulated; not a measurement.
{"subject": "Diffusion of the Al interstitial along the coincidence interface of Al3Sc(111) with O-terminated α-quartz SiO2(0001)", "series": ["Interstitials diffusing along the coincidence interface of Al3Sc(111) with O-terminated α-quartz SiO2(0001), in which the moving element changes", "Diffusion of the Al interstitial along interfaces of Al3Sc (L12), in which the liner or cap changes"], "method": "Plane-wave PAW r²SCAN, at a cutoff of 540 eV, with no spin–orbit coupling, zero-point energy, tunnelling or entropy. The periodic cell has 148 sites and one defect, 10.0 Å from its images. Its size is fixed, as are the atoms at its second interface, 15.5 Å away through the Al3Sc and 10.6 Å on the other side. The perfect crystal's cell has 108 sites, and meshes that are about as dense. A learned potential proposed the defect's forms and the hops between them, some of several atoms at once, from 4.5 Å into the Al3Sc, where heights are negative, to 1.0 Å beyond the interface. An optimiser of ours then relaxed on r²SCAN's forces the forms that might be lowest, and the forms and saddles of the lowest routes, aiming at 0.03 eV/Å, on 4 k-points and with a Gaussian smearing of 0.25 eV. Those runs had no spin. Each relaxed hop was traced from end to end, in steps that move no atom by more than about 1 Å, so a short one may have no points but its ends and its top. No frequencies were calculated. Each energy is a single point on 27 k-points, with a search for lower electronic states, extrapolated from a smearing of 0.15 eV. There the program solves a few k-points and interpolates to the rest, and the search's trials take a coarser mesh. The other methods are such single points on r²SCAN's deciding structures, on 27 k-points, scaled to their own volume of Al3Sc: PBEsol (510 eV, lengths × 0.9961) and RPBE (510 eV, lengths × 1.0128). Lengths, charges and moments are r²SCAN's. A route is a chain of hops that carries the defect on without end, at least partly along the named direction, and its migration barrier is its highest point over that defect's lowest form. Forms with Al on the other element's site, beside an extra atom of that, were sought too, and a barrier counts from one if it's lowest. Hops to them weren't sought systematically, though any that turned up count, and that atom wasn't followed away. The clean interface has the crystal's composition, and a strongly bound defect may mean that a real one doesn't. Each migration barrier counts from the lowest state in its own cell, so where the interface binds the mover it can have a higher one than the crystal and still carry more.", "known_errors": "In random cases without a gap, a second search, twice as hard and on another potential, changed the easiest direction's value by 0.03 eV on average (2% of the mean value), and by over 0.1 eV in 4 of 32, and the other direction's by 0.02 eV on average (1% of the mean value), and by over 0.1 eV in 3 of 32. In tests, mostly of metals' grain boundaries, a new search in a cell of about twice the area changed the easiest direction's value by 0.15 eV on average (8% of the mean value), and by over 0.1 eV in 7 of 12, and the other direction's by 0.13 eV on average (6% of the mean value), and by over 0.1 eV in 3 of 11. One ordered boundary or interface at 0 K isn't a real one, which is more disordered and has many routes.", "lab_check": "This sort missed its lab check, of activation energies along wires' interfaces. Differences between liners or caps were off by 0.39 eV, or 128% of their measured size. Real liners and caps are often amorphous, and ours are crystals.", "clean_interface": {"method": "r²SCAN", "surface_cells_of_wire_and_partner": [3, 4], "angle_between_their_shortest_lattice_vectors_deg": 30.0, "wire_strain_percent": 0, "partner_principal_strains_percent": [1.7, 1.7], "wire_thickness_A": 15.5, "partner_thickness_A": 10.6, "wire_atoms_in_a_full_layer": 12, "wire_atoms_added_at_the_interface": 8, "wires_outer_layers": [{"atoms": 8, "spacing_from_the_partners_first_layer_A": 1.27}], "pairs_across_the_interface": {"Al-O": {"shortest_A": 1.75, "within_2.24_A": {"pairs_per_nm2": 10.4, "mean_A": 1.86}}, "Al-Si": {"shortest_A": 2.98}, "Sc-O": {"shortest_A": 2.05, "within_2.83_A": {"pairs_per_nm2": 6.9, "mean_A": 2.21}}, "Sc-Si": {"shortest_A": 3.06, "within_3.37_A": {"pairs_per_nm2": 2.3, "mean_A": 3.07}}}, "work_of_parting_one_layer_within_the_wire_J_m2": 2.08, "partner": "Every layer of it has distorted, by 0.23 to 0.9 Å.", "found_by": "learned potentials' searches over translations and the number of the wire's formula units, with the lowest forms relaxed in r²SCAN. The orientation and termination were chosen, and the interface was kept sharp."}, "in_the_perfect_crystal": [{"defect": "the Al interstitial", "searched": {"PET-MAD": {"starts": 114, "forms": 3, "paths": 89}, "r²SCAN": {"forms": 3, "paths": 1, "further_tops_looked_at": 4}}, "forms": [{"form": "A", "atoms_between_sites": ["Al"], "Al_atom_farthest_off_a_site": {"neighbours_A": {"Al": [2.52, 2.53, 2.53, 2.53, 2.53, 2.53]}, "next_atom_beyond_those_A": 3.45, "Voronoi_volume_A3": 15.5, "from_the_nearest_Al_site_A": 2.01}, "host_atoms_well_off_their_sites": 1, "over_the_lowest_form_eV": {"r²SCAN": 0.0}}, {"form": "B", "atoms_between_sites": ["Al", "Al"], "Al_atom_farthest_off_a_site": {"neighbours_A": {"Al": [2.42, 2.52, 2.52, 2.52, 2.52, 2.87], "Sc": [3.02, 3.02, 3.02, 3.02]}, "next_atom_beyond_those_A": 4.1, "Voronoi_volume_A3": 14.9, "from_the_nearest_Al_site_A": 1.23}, "host_atoms_well_off_their_sites": 2, "over_the_lowest_form_eV": {"r²SCAN": 0.07}}, {"form": "C", "atoms_between_sites": ["Al", "Al"], "Al_atom_farthest_off_a_site": {"neighbours_A": {"Al": [2.18, 2.57, 2.57, 2.62, 2.63], "Sc": [2.35]}, "next_atom_beyond_those_A": 2.93, "Voronoi_volume_A3": 14.4, "from_the_nearest_Al_site_A": 1.09, "Bader_charge_e": -0.68}, "host_atoms_well_off_their_sites": 2, "over_the_lowest_form_eV": {"r²SCAN": 2.85}}], "main_hops": [{"hop": 1, "between_forms": ["B", "A"], "atoms_that_move_A": [["Al", 0.82]], "Al_at_the_top": {"neighbours_A": {"Al": [2.42, 2.52, 2.52, 2.52, 2.52, 2.87], "Sc": [3.02, 3.02, 3.02, 3.02]}, "next_atom_beyond_those_A": 4.1, "Voronoi_volume_A3": 14.9}, "top": "Its higher end, as no barrier was found between the two.", "top_over_its_two_ends_eV": {"r²SCAN": [0.0, 0.07]}, "top_over_the_lowest_form_eV": {"r²SCAN": 0.07}}], "lowest_route_in_any_direction": {"hops_in_a_repeat": 2, "repeat_A": 4.09, "highest_hop": 1, "migration_barrier_eV": {"r²SCAN": 0.07, "PBEsol": 0.04, "RPBE": 0.05}}}], "at_the_interface": [{"defect": "the Al interstitial", "searched": {"PET-MAD": {"starts": 374, "forms": 50, "paths": 444}, "r²SCAN": {"forms": 14, "paths": 6, "further_tops_looked_at": 37}}, "forms": [{"form": "A", "atoms_between_sites": ["Al"], "Al_atom_farthest_off_a_site": {"height_A": -1.06, "neighbours_A": {"Al": [2.51, 2.53, 2.62, 2.62, 2.63]}, "next_atom_beyond_those_A": 2.93, "Voronoi_volume_A3": 17.2, "from_the_nearest_Al_site_A": 2.18}, "host_atoms_well_off_their_sites": 1, "over_the_lowest_form_eV": {"r²SCAN": 0.0}}, {"form": "B", "atoms_between_sites": ["Al", "O"], "Al_atom_farthest_off_a_site": {"height_A": -1.08, "neighbours_A": {"Al": [2.53, 2.55, 2.63, 2.65, 2.69, 2.82], "Sc": [2.95]}, "next_atom_beyond_those_A": 3.23, "Voronoi_volume_A3": 17.3, "from_the_nearest_Al_site_A": 2.17}, "host_atoms_well_off_their_sites": 1, "over_the_lowest_form_eV": {"r²SCAN": 0.03}}, {"form": "C", "atoms_between_sites": ["Al", "Al", "Sc"], "Al_atom_farthest_off_a_site": {"height_A": -1.34, "neighbours_A": {"Al": [2.59, 2.61, 2.66]}, "next_atom_beyond_those_A": 3.02, "Voronoi_volume_A3": 21.7, "from_the_nearest_Al_site_A": 2.11}, "host_atoms_well_off_their_sites": 2, "over_the_lowest_form_eV": {"r²SCAN": 0.09}}, {"form": "D", "atoms_between_sites": ["Al", "Al", "O", "O", "O", "Sc"], "Al_atom_farthest_off_a_site": {"height_A": -1.07, "neighbours_A": {"O": [2.06]}, "next_atom_beyond_those_A": 2.66, "Voronoi_volume_A3": 20.1, "from_the_nearest_Al_site_A": 2.3}, "host_atoms_well_off_their_sites": 3, "over_the_lowest_form_eV": {"r²SCAN": 0.12}}, {"form": "E", "atoms_between_sites": ["Al", "Sc"], "Al_atom_farthest_off_a_site": {"height_A": -1.15, "neighbours_A": {"O": [1.95]}, "next_atom_beyond_those_A": 2.59, "Voronoi_volume_A3": 19.7, "from_the_nearest_Al_site_A": 2.31}, "host_atoms_well_off_their_sites": 2, "over_the_lowest_form_eV": {"r²SCAN": 0.17}}, {"form": "F", "atoms_between_sites": ["Al", "Al", "Al", "Al", "O", "O", "O", "O", "O", "Sc"], "Al_atom_farthest_off_a_site": {"height_A": -0.99, "neighbours_A": {"O": [1.96]}, "next_atom_beyond_those_A": 2.56, "Voronoi_volume_A3": 17.3, "from_the_nearest_Al_site_A": 1.9}, "host_atoms_well_off_their_sites": 7, "over_the_lowest_form_eV": {"r²SCAN": 0.35}}, {"form": "G", "atoms_between_sites": ["Al", "Al", "O", "Sc"], "Al_atom_farthest_off_a_site": {"height_A": -1.08, "neighbours_A": {"O": [1.92]}, "next_atom_beyond_those_A": 2.64, "Voronoi_volume_A3": 15.3, "from_the_nearest_Al_site_A": 2.33}, "host_atoms_well_off_their_sites": 2, "over_the_lowest_form_eV": {"r²SCAN": 0.37}}, {"form": "H", "atoms_between_sites": ["Al", "Al"], "Al_atom_farthest_off_a_site": {"height_A": -1.59, "neighbours_A": {"Al": [2.45, 2.57, 2.68], "Sc": [2.75, 2.93], "O": [3.12, 3.12]}, "next_atom_beyond_those_A": 3.17, "Voronoi_volume_A3": 19.5, "from_the_nearest_Al_site_A": 1.67}, "host_atoms_well_off_their_sites": 1, "over_the_lowest_form_eV": {"r²SCAN": 0.43}}, {"form": "I", "atoms_between_sites": ["Al", "Al"], "Al_atom_farthest_off_a_site": {"height_A": -1.09, "neighbours_A": {"O": [1.88]}, "next_atom_beyond_those_A": 2.57, "Voronoi_volume_A3": 15.9, "from_the_nearest_Al_site_A": 2.38}, "host_atoms_well_off_their_sites": 1, "over_the_lowest_form_eV": {"r²SCAN": 0.96}}, {"form": "J", "atoms_between_sites": ["Al", "Al"], "Al_atom_farthest_off_a_site": {"height_A": -1.01, "neighbours_A": {"O": [1.92, 2.18]}, "next_atom_beyond_those_A": 2.64, "Voronoi_volume_A3": 15.6, "from_the_nearest_Al_site_A": 2.35}, "host_atoms_well_off_their_sites": 1, "over_the_lowest_form_eV": {"r²SCAN": 1.12}}], "main_hops": [{"hop": 1, "between_forms": ["J", "I"], "atoms_that_move_A": [["O", 0.5]], "O_at_the_top": {"height_A": 1.0, "neighbours_A": {"Si": [1.6], "Al": [1.8]}, "next_atom_beyond_those_A": 2.63, "Voronoi_volume_A3": 14.5}, "top": "Its higher end, as no barrier was found between the two.", "top_over_its_two_ends_eV": {"r²SCAN": [0.0, 0.16]}, "top_over_the_lowest_form_eV": {"r²SCAN": 1.12}}, {"hop": 2, "between_forms": ["B", "I"], "atoms_that_move_A": [["Al", 2.27], ["Al", 1.8]], "Al_at_the_top": {"height_A": -1.15, "neighbours_A": {"O": [1.87]}, "next_atom_beyond_those_A": 2.56, "Voronoi_volume_A3": 16.0}, "top_over_its_two_ends_eV": {"r²SCAN": [1.1, 0.17]}, "top_over_the_lowest_form_eV": {"r²SCAN": 1.14}}, {"hop": 3, "between_forms": ["A", "H"], "atoms_that_move_A": [["Al", 3.18], ["Al", 2.27]], "Al_at_the_top": {"height_A": -1.61, "neighbours_A": {"Al": [2.49, 2.58, 2.62, 2.67, 2.73, 2.83]}, "next_atom_beyond_those_A": 3.21, "Voronoi_volume_A3": 19.2}, "top_over_its_two_ends_eV": {"r²SCAN": [1.18, 0.74]}, "top_over_the_lowest_form_eV": {"r²SCAN": 1.18}}, {"hop": 4, "between_forms": ["J", "H"], "atoms_that_move_A": [["Al", 2.38], ["Al", 0.91]], "Al_at_the_top": {"height_A": -1.12, "neighbours_A": {"O": [2.19, 2.72], "Al": [2.58, 2.62, 2.72], "Sc": [2.64, 2.65, 2.79], "Si": [3.01]}, "next_atom_beyond_those_A": 3.36, "Voronoi_volume_A3": 17.1}, "top_over_its_two_ends_eV": {"r²SCAN": [0.09, 0.78]}, "top_over_the_lowest_form_eV": {"r²SCAN": 1.21}}], "lowest_route_along_[10-1]": {"hops_in_a_repeat": 5, "repeat_A": {"[10-1]": 8.67, "[-12-1]": 5.0}, "highest_hop": 4, "migration_barrier_eV": {"r²SCAN": 1.21, "PBEsol": 1.31, "RPBE": 1.25}}, "lowest_route_along_[-12-1]": {"hops_in_a_repeat": 5, "repeat_A": {"[10-1]": 8.67, "[-12-1]": 5.0}, "highest_hop": 4, "migration_barrier_eV": {"r²SCAN": 1.21, "PBEsol": 1.31, "RPBE": 1.25}}}], "result": {"in the perfect crystal": {"migration_barrier_eV": {"r²SCAN": 0.07, "PBEsol": 0.04, "RPBE": 0.05}}, "along [10-1]": {"migration_barrier_eV": {"r²SCAN": 1.21, "PBEsol": 1.31, "RPBE": 1.25}}, "along [-12-1]": {"migration_barrier_eV": {"r²SCAN": 1.21, "PBEsol": 1.31, "RPBE": 1.25}}, "segregation_energy_eV_negative_if_bound": {"r²SCAN": -2.75, "PBEsol": -2.86, "RPBE": -2.51}, "easiest_top_over_the_lowest_state_in_the_perfect_crystal_eV": {"r²SCAN": -1.54, "PBEsol": -1.55, "RPBE": -1.26}, "easiest_direction_less_the_perfect_crystal_eV": {"r²SCAN": 1.14, "PBEsol": 1.27, "RPBE": 1.2}, "agreement": "The methods agree on the sign. In r²SCAN, PBEsol and RPBE the migration barrier is higher along the interface. They span 0.13 eV, or 10% of the largest.", "with_the_segregation_energy_counted": {"about": "That difference plus the segregation energy is the change in the activation energy of the flux that this defect carries, while it's dilute and in equilibrium with the perfect crystal. A strongly bound one soon fills its sites, and then gains less. Another defect may carry more.", "easiest_direction_less_the_perfect_crystal_eV": {"r²SCAN": -1.61, "PBEsol": -1.59, "RPBE": -1.31}, "agreement": "The methods agree on the sign. In r²SCAN, PBEsol and RPBE that flux has a lower activation energy along the interface. They span 0.30 eV, or 19% of the largest."}, "log10_rates": {"about": "The common logarithm of (kT/h) exp(−E/kT), per second, with that migration barrier as E. The prefactor is assumed, and entropies and correlation are left out, so it may be off by a few powers of ten. It's for a defect that is already there.", "at_100_C": {"easiest direction": {"r²SCAN": -3.5, "PBEsol": -4.8, "RPBE": -4.0, "spread": 1.3}, "perfect crystal": {"r²SCAN": 11.9, "PBEsol": 12.4, "RPBE": 12.2, "spread": 0.5}}, "at_400_C": {"easiest direction": {"r²SCAN": 4.1, "PBEsol": 3.3, "RPBE": 3.8, "spread": 0.8}, "perfect crystal": {"r²SCAN": 12.6, "PBEsol": 12.8, "RPBE": 12.8, "spread": 0.2}}}}, "structures": {"of": "the Al interstitial, at the interface, relaxed in r²SCAN", "cell_A": [[8.6688, 5.0049, 0.0], [-8.6688, 5.0049, 0.0], [-0.9895, 0.6145, 26.0755]], "interface_at_z_A": 13.04, "symbols": "Sc Sc Sc Si Si Si Si O O O O O O O O Al Al Al Al Al Al Al Al Al Sc Sc Sc Sc Sc Sc Sc Sc Sc Sc Sc Sc Sc Sc Sc O O O O O O O O Si Si Si Si O O O O O O O O Si Si Si Si O O O O O O O O Si Si Si Si O O O O O O O O Si Si Si Si O O O O O O O O Sc Sc Al Al Al Al Al Al Al Al Al Al Al Al Al Al Al Al Al Al Al Al Al Al Al Al Al Al Al Al Al Al Al Al Al Al Al Al Al Al Al Al Al Al Al Al Al Al Al Al Al Al Al Al", "lowest_form_A": [[6.62, 5.9, 24.07], [3.77, 0.8, 24.43], [0.77, 5.94, 24.16], [2.35, 1.06, 21.57], [6.81, -1.49, 21.54], [7.24, 3.11, 21.75], [2.38, 6.01, 21.69], [2.1, 2.58, 21.96], [6.52, -0.01, 22.06], [7.32, 4.43, 22.68], [1.9, 7.37, 22.42], [2.56, 5.07, 23.05], [7.75, 2.05, 22.97], [7.21, -2.46, 22.8], [2.21, 0.18, 22.99], [-0.45, 3.31, 24.2], [0.95, 0.93, 24.43], [4.86, -1.76, 24.42], [5.02, 3.24, 24.4], [6.53, 0.67, 23.71], [2.22, 3.28, 23.62], [2.31, 8.43, 23.85], [3.84, 5.72, 24.38], [-0.73, 8.46, 24.28], [1.8, 8.48, 0.43], [7.58, -1.42, 0.39], [4.66, 3.49, 0.63], [4.67, 6.84, 2.89], [1.79, 1.86, 2.85], [7.58, 1.87, 2.86], [7.56, 5.19, 5.22], [4.67, 0.16, 5.24], [1.78, 5.18, 5.21], [1.78, 8.51, 7.56], [7.54, -1.5, 7.56], [4.66, 3.49, 7.57], [4.61, 6.82, 9.98], [1.76, 1.84, 9.85], [7.55, 1.81, 9.92], [3.18, 3.0, 14.0], [-0.5, 5.63, 13.9], [0.24, 0.34, 13.39], [4.09, -1.8, 13.65], [0.64, 3.32, 13.37], [5.34, 1.59, 13.37], [5.99, 6.35, 13.62], [1.1, 7.92, 13.77], [0.2, 4.36, 14.55], [4.38, 2.14, 14.57], [4.79, 7.02, 14.53], [0.45, 9.22, 14.55], [3.83, 0.76, 15.25], [7.8, -1.67, 15.27], [7.73, 3.71, 15.18], [3.75, 5.88, 15.03], [1.36, 4.8, 15.57], [5.26, 2.93, 15.66], [5.38, -2.32, 15.87], [1.36, -0.1, 15.69], [2.7, 0.49, 16.37], [6.75, -1.77, 16.5], [6.64, 3.4, 16.32], [2.67, 5.49, 16.18], [2.45, 1.87, 17.19], [6.51, -0.3, 17.08], [6.33, 4.79, 17.09], [2.27, 6.89, 16.91], [3.26, 4.43, 17.26], [7.18, 2.27, 17.34], [7.28, -2.81, 17.62], [3.26, -0.65, 17.36], [2.83, 3.14, 18.13], [7.01, 0.85, 18.1], [7.03, 5.7, 18.21], [2.84, 7.95, 17.99], [4.07, 2.8, 19.12], [-0.23, 5.42, 18.69], [-0.23, 10.01, 18.57], [4.16, 7.33, 18.66], [1.52, 3.5, 19.0], [5.9, 0.94, 19.27], [6.07, 5.76, 19.52], [1.7, 8.22, 19.1], [0.46, 4.42, 19.76], [4.89, 1.84, 20.14], [4.87, 6.74, 19.98], [0.6, 9.22, 19.71], [3.85, 0.9, 20.94], [-0.66, 3.48, 20.45], [-0.4, 8.24, 20.53], [3.74, 5.97, 20.85], [1.16, 5.38, 20.86], [5.78, 2.76, 21.16], [5.47, -2.08, 20.86], [1.28, 0.37, 20.59], [4.57, -0.06, 12.42], [7.86, -3.01, 12.83], [3.25, 1.0, 0.57], [4.69, -1.47, 0.62], [0.33, 1.06, 0.5], [0.35, 6.03, 0.48], [1.83, 3.58, 0.48], [6.12, 1.06, 0.61], [6.17, 6.02, 0.56], [7.54, 3.56, 0.47], [3.31, 6.02, 0.42], [6.14, -0.67, 2.88], [7.58, -3.14, 2.84], [3.22, -0.66, 2.88], [3.21, 4.36, 2.87], [4.69, 1.84, 2.91], [0.34, 4.36, 2.83], [0.35, 9.37, 2.85], [1.79, 6.85, 2.84], [6.13, 4.36, 2.9], [0.33, 2.68, 5.2], [1.78, 0.18, 5.21], [6.12, -2.33, 5.23], [6.13, 2.67, 5.23], [7.56, 0.18, 5.22], [3.22, 2.68, 5.22], [3.23, 7.68, 5.23], [4.67, 5.18, 5.23], [0.35, 7.69, 5.2], [3.23, 0.99, 7.56], [4.67, -1.5, 7.61], [0.3, 0.99, 7.58], [0.33, 5.99, 7.59], [1.75, 3.53, 7.57], [6.09, 0.98, 7.6], [6.1, 6.0, 7.59], [7.56, 3.5, 7.55], [3.22, 6.0, 7.57], [6.18, -0.74, 10.08], [7.54, -3.18, 9.95], [3.21, -0.68, 9.93], [2.74, 5.59, 11.98], [4.67, 1.79, 9.97], [0.33, 4.34, 10.05], [0.31, 9.34, 9.98], [1.71, 6.88, 9.95], [6.19, 4.35, 9.89], [0.09, 6.66, 12.6], [5.31, 5.15, 12.31], [2.58, 8.02, 12.62], [6.22, 2.7, 12.18], [2.24, 3.07, 12.5], [1.67, 0.39, 12.09], [3.21, 4.26, 9.88]], "top_of_the_easiest_route_A": [[6.62, 5.9, 24.07], [3.77, 0.8, 24.43], [0.77, 5.94, 24.16], [2.35, 1.06, 21.57], [6.81, -1.49, 21.54], [7.24, 3.11, 21.75], [2.38, 6.01, 21.69], [2.1, 2.58, 21.96], [6.52, -0.01, 22.06], [7.32, 4.43, 22.68], [1.9, 7.37, 22.42], [2.56, 5.07, 23.05], [7.75, 2.05, 22.97], [7.21, -2.46, 22.8], [2.21, 0.18, 22.99], [-0.45, 3.31, 24.2], [0.95, 0.93, 24.43], [4.86, -1.76, 24.42], [5.02, 3.24, 24.4], [6.53, 0.67, 23.71], [2.22, 3.28, 23.62], [2.31, 8.43, 23.85], [3.84, 5.72, 24.38], [-0.73, 8.46, 24.28], [1.79, 8.48, 0.44], [7.57, -1.41, 0.39], [4.64, 3.5, 0.63], [4.64, 6.85, 2.89], [1.76, 1.87, 2.86], [7.54, 1.88, 2.87], [7.52, 5.2, 5.22], [4.62, 0.18, 5.23], [1.73, 5.19, 5.23], [1.72, 8.49, 7.59], [7.49, -1.51, 7.61], [4.58, 3.5, 7.59], [4.5, 6.83, 9.86], [1.73, 1.88, 9.87], [7.48, 1.84, 9.89], [3.28, 3.14, 13.96], [-0.48, 5.68, 13.85], [0.29, 0.18, 13.42], [3.94, -1.88, 13.7], [0.81, 3.45, 13.4], [5.37, 1.65, 13.37], [5.97, 6.43, 13.71], [1.18, 7.77, 13.68], [0.23, 4.46, 14.53], [4.42, 2.22, 14.56], [4.74, 7.04, 14.6], [0.56, 9.03, 14.54], [3.8, 0.83, 15.18], [7.83, -1.67, 15.19], [7.84, 3.54, 15.2], [3.74, 5.86, 15.07], [1.29, 4.89, 15.65], [5.31, 2.93, 15.69], [5.36, -2.23, 15.89], [1.44, -0.24, 15.69], [2.73, 0.49, 16.34], [6.77, -1.72, 16.46], [6.7, 3.4, 16.33], [2.66, 5.52, 16.23], [2.42, 1.88, 17.14], [6.61, -0.22, 17.0], [6.42, 4.85, 16.98], [2.3, 6.95, 16.92], [3.24, 4.44, 17.29], [7.18, 2.33, 17.44], [7.3, -2.76, 17.58], [3.33, -0.59, 17.37], [2.82, 3.12, 18.13], [7.04, 0.87, 18.12], [7.05, 5.75, 18.16], [2.86, 8.01, 18.0], [4.07, 2.74, 19.08], [-0.21, 5.42, 18.7], [-0.22, 10.05, 18.56], [4.18, 7.37, 18.66], [1.52, 3.46, 19.01], [5.9, 0.88, 19.26], [6.05, 5.77, 19.44], [1.71, 8.28, 19.09], [0.46, 4.4, 19.77], [4.9, 1.81, 20.13], [4.87, 6.74, 19.97], [0.59, 9.25, 19.71], [3.84, 0.88, 20.94], [-0.66, 3.48, 20.44], [-0.4, 8.26, 20.52], [3.74, 5.97, 20.83], [1.17, 5.37, 20.86], [5.79, 2.74, 21.13], [5.48, -2.1, 20.86], [1.26, 0.4, 20.6], [4.5, 0.02, 12.43], [8.03, -3.04, 13.37], [3.23, 1.0, 0.58], [4.67, -1.47, 0.62], [0.32, 1.06, 0.5], [0.33, 6.04, 0.48], [1.81, 3.59, 0.49], [6.1, 1.06, 0.61], [6.15, 6.02, 0.56], [7.53, 3.57, 0.47], [3.3, 6.03, 0.41], [6.11, -0.66, 2.88], [7.55, -3.13, 2.85], [3.18, -0.66, 2.88], [3.18, 4.37, 2.88], [4.65, 1.85, 2.92], [0.3, 4.36, 2.85], [0.32, 9.38, 2.86], [1.76, 6.86, 2.85], [6.09, 4.37, 2.91], [0.29, 2.69, 5.22], [1.74, 0.19, 5.22], [6.08, -2.31, 5.23], [6.07, 2.68, 5.23], [7.52, 0.19, 5.23], [3.17, 2.69, 5.23], [3.18, 7.68, 5.23], [4.62, 5.2, 5.24], [0.3, 7.7, 5.21], [3.16, 1.0, 7.56], [4.6, -1.49, 7.56], [0.25, 0.99, 7.6], [0.27, 6.0, 7.6], [1.7, 3.53, 7.6], [6.02, 0.99, 7.57], [6.05, 6.01, 7.56], [7.5, 3.49, 7.54], [3.13, 5.99, 7.58], [6.0, -0.62, 9.91], [7.53, -3.21, 10.1], [3.12, -0.66, 9.92], [3.1, 4.36, 10.12], [4.61, 1.82, 9.97], [0.25, 4.36, 10.06], [0.25, 9.36, 9.96], [1.64, 6.79, 10.15], [6.14, 4.36, 9.81], [4.99, 5.15, 12.07], [5.94, 7.7, 11.92], [2.63, 7.89, 12.42], [6.13, 2.79, 12.13], [2.32, 3.0, 12.47], [1.64, 0.34, 12.08], [8.59, 1.77, 12.53]]}, "run_times": ["search for forms and paths on the learned potential PET-MAD (149 atoms): 8,834 s on 16 vCPUs (AMD EPYC).", "r²SCAN relaxations of forms, paths and saddles in the DFT code, 31 runs (109 to 149 atoms): 98 to 1,130 s each on 8 vCPUs (AMD EPYC, Intel Xeon).", "search for forms and paths on the learned potential PET-MAD, 13 runs (109 to 149 atoms): 3 to 801 s each on 8 vCPUs (AMD EPYC, Intel Xeon).", "r²SCAN single point, with a search for lower electronic states, in the DFT code, 13 runs (149 atoms): 28 to 43 s each on one H200.", "PBEsol stresses of the perfect crystal, for its lattice, in the DFT code (4 atoms): 5 s on 16 vCPUs (AMD EPYC).", "PBEsol single point, with a search for lower electronic states, in the DFT code, 4 runs (149 atoms): 16 to 28 s each on one H200.", "RPBE stresses of the perfect crystal, for its lattice, in the DFT code (4 atoms): 5 s on 16 vCPUs (AMD EPYC).", "RPBE single point, with a search for lower electronic states, in the DFT code, 4 runs (149 atoms): 17 to 26 s each on one H200.", "r²SCAN single point, with a search for lower electronic states, in the DFT code (148 atoms): 692 s on 16 vCPUs (AMD EPYC).", "PBEsol single point, with a search for lower electronic states, in the DFT code (148 atoms): 256 s on 16 vCPUs (AMD EPYC).", "RPBE single point, with a search for lower electronic states, in the DFT code (148 atoms): 283 s on 16 vCPUs (AMD EPYC).", "r²SCAN single point, with a search for lower electronic states, in the DFT code, 4 runs (108 to 109 atoms): 312 to 405 s each on 8 vCPUs (AMD EPYC).", "PBEsol single point, with a search for lower electronic states, in the DFT code, 3 runs (108 to 109 atoms): 115 to 174 s each on 8 vCPUs (AMD EPYC).", "RPBE single point, with a search for lower electronic states, in the DFT code, 3 runs (108 to 109 atoms): 121 to 138 s each on 8 vCPUs (AMD EPYC)."]}